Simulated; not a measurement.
{"material": "R-3m Y₂C(0001) on Fm-3m Cs₂SnCl₆(111)", "family": "metals on semiconductors and insulators", "design": {"substrate": "Cs2SnCl6", "film": "Y2C", "fit": 1}, "method": "One abrupt interface between two stoichiometric slabs in vacuum, at 0 K, with the film strained to the substrate. Indices are on the axes of each space group's standard setting. Each crystal was relaxed beforehand in r²SCAN+rVV10 in VASP. The learned potential PET-MAD ranked its faces and endings, and with D3 chose the arrangement, and but for magnetic metals and some other magnets set the film's thinning and inner displacements and each slab's far face, which DFT holds as they are. r²SCAN+rVV10 in our DFT code (PAW, 480 eV, dipole correction) relaxed up to 6 Å on each side of the interface, and the same atoms of each slab alone, for up to three pairs of endings. The values are those of the pair with the highest work of separation less the cost of its two cuts, which is the potential's less what the bare slabs gain in DFT. Band edges are those of the unstrained bulk crystals in HSE06, plus any spin–orbit shift from r²SCAN in VASP, lined up by the atoms' potentials in each slab's middle, and followed to the interface along any field there.", "check_against_measurements": {"summary": "The barriers were compared with published measurements on 249 pairs, whatever face was measured and with a pair's two barriers related by its measured gap, and were 0.45 eV off for electrons and 0.53 for holes (root mean square), with the largest misses on wide gaps. Their differences between two substrates under one metal beat predicting none, though for electrons only narrowly without the gaps of over 5 eV, but those between two metals on one substrate didn't: they were 0.44 eV off against 0.38, though 70% of those measured at 0.2 eV or more had the right sign. The works were compared with those of 62 pairs, mostly from liquid drops on ceramics or glass and then raised by 28% (the median by which the solid metals' calculated surface energies exceed their liquids' measured surface tensions), and were 0.76 J/m² too high on average, most of all on nitrides, SiC and diamond, and their differences were worse than predicting none (1.04 against 0.54 J/m²). The dipole is unchecked. Where two metals' barriers were calculated to differ by 0.65 eV or more, the measured difference was typically a third of that, so a ranking of metals is the calculation's, and may not hold in real contacts. The 25 electron barriers that were calculated at 0.6 eV or less, with 1.5 eV or more for holes, were 0.5 eV too low on average. About a fifth of the library was added after this comparison: most of its magnets, ordered alloys and semimetals, every crystal of over 24 atoms, and those with Pr, Nd or a noble gas. Eleven electron barriers with those metals, seven of them Cr's, were then 0.77 eV off, or 0.43 without Cr on BN, which was 2.2 eV too low. Three more were stopped unfinished.", "properties": {"electron barrier": {"bar": "missed, with an error in a change of substrate of 0.63 eV, against a bar of 0.40 and 1.31 for predicting no change", "least_change_taken_as_resolved": "0.65 eV"}, "hole barrier": {"bar": "missed, with an error in a change of substrate of 0.80 eV, against a bar of 0.40 and 1.71 for predicting no change", "least_change_taken_as_resolved": "0.8 eV"}}, "failed": {"a barrier's change between two metals on one substrate": "an error of 0.44 eV, against a bar of 0.40 and 0.38 for predicting no change", "work of separation": "an error in a change of 1.04 J/m², against a bar of 0.45 and 0.54 for predicting no change"}}, "known_limit": "Against measurements of liquid metals on crystals with a gap, this method's works of separation did worse than predicting no change. They are those of ideal, clean faces, and can be many times the measured ones, above all on diamond, SiC and nitrides. Our DFT code often warns that a k-mesh, which is shifted off Γ, lacks the crystal's symmetry. For 107 bulk crystals with that warning, the HSE06 gaps were within 0.1 eV of VASP's. Its effect on the slabs is untested.", "warnings": ["Nothing tests how far the two crystals would react in time, or whether this interface could be grown. Other faces, endings or oxygen contents can give very different values."], "caution": "Some of these results are doubtful; see the notes after them.", "substrate": {"formula": "Cs2SnCl6", "space_group": "Fm-3m", "lattice_lengths_A": [10.288, 10.288, 10.288], "face": "(111)", "cells_in_the_ending": 1, "outer_planes_before_relaxing": "CsCl₃, Sn at 1.5 Å, CsCl₃ at 2.9 Å", "on_the_relaxed_bare_face": "each element's outermost atom lies at a depth of 0.0 Å for Cl, 0.0 Å for Cs and 1.4 Å for Sn", "hse06_gap_eV": 3.92, "r2scan_rvv10_gap_without_spin_orbit_coupling_eV": 3.06, "spin_orbit_coupling_included": true, "bare_ionisation_energy_eV": 7.65, "bare_electron_affinity_eV": 3.73}, "film": {"formula": "Y2C", "space_group": "R-3m", "lattice_lengths_A": [3.61, 3.61, 18.305], "face": "(0001)", "cells_in_the_ending": 1, "outer_planes_before_relaxing": "Y, C at 1.3 Å, Y at 2.7 Å", "on_the_relaxed_bare_face": "each element's outermost atom lies at a depth of 0.0 Å for Y and 1.2 Å for C", "note": "The lattice lengths are the unstrained crystal's, and the bare levels the strained film's.", "bare_work_function_eV": 3.97}, "fit": "4 cells of Y₂C(0001) on 1 of Cs₂SnCl₆(111), with [2-1-10] along [10-1], in 45.8 Å² and 60 atoms; the film is strained by +0.8% and +0.8% in the plane and −0.3% along its normal", "values": {"electron_barrier_eV": -0.43, "hole_barrier_eV": 4.35, "work_of_separation_J_per_m2": 2.58, "shortest_distance_across_A": 2.85, "interface_dipole_eV": 0.66}, "standard_errors": {"electron_barrier_eV": 0.43, "hole_barrier_eV": 0.43, "interface_dipole_eV": 0.43}, "definitions": {"electron_barrier_eV": "The substrate's conduction edge less the Fermi level.", "hole_barrier_eV": "The Fermi level less the substrate's valence edge.", "work_of_separation_J_per_m2": "The energy to part the interface into two relaxed slabs, with the film still strained.", "shortest_distance_across_A": "The shortest distance between an atom of the substrate and one of the film.", "interface_dipole_eV": "How far joining raises the film's levels against the substrate's, from where a common vacuum level puts them.", "standard_errors": "Rough allowances for tied endings, a field in a slab, charge in r²SCAN's bands or a semimetal's gap on the k-mesh. They aren't statistical, and leave out the method's own error."}, "search": ["the learned potential PET-MAD, with D3's dispersion, relaxed 32 placings, and has a work of separation of 2.74 J/m² for this one", "Cs₂SnCl₆ ends, before relaxing and in one cell of its face, in CsCl₃, Sn at 1.5 Å, CsCl₃ at 2.9 Å", "Y₂C ends, before relaxing and in one cell of its face, in Y, C at 1.3 Å, Y at 2.7 Å"], "other_endings": [], "bonding": "shortest distance across 2.85 Å (Y–Cl, the film's atom first); contacts within 1.17 times their covalent radii and 0.7 Å of both atoms' shortest: Y–Cl 19.6 per nm² at 2.85–2.86 Å", "structure": {"cell_A": [[7.274, 0.0, 0.0], [-3.637, 6.3, 0.0], [0.0, 0.0, 48.0]], "symbols": "Cs Cl Cl Cl Sn Cl Cl Cl Cs Cs Cl Cl Cl Sn Cl Cl Cl Cs Cs Cl Cl Cl Sn Cl Cl Cl Cs Cs Cl Cl Cl Sn Cl Cl Cl Cs Y C Y Y C Y Y C Y Y C Y Y C Y Y C Y Y C Y Y C Y", "substrate_atoms": 36, "positions_from_the_learned_potential_A": [[-0.0, 4.2, 7.28], [5.53, 1.0, 7.29], [3.63, 4.29, 7.29], [1.73, 1.01, 7.29], [7.27, 0.0, 8.69], [-1.91, 5.3, 10.12], [-0.0, 2.0, 10.12], [1.91, 5.3, 10.12], [3.64, 2.1, 10.22], [-0.0, 0.0, 13.19], [1.9, 3.1, 13.26], [3.64, 0.1, 13.26], [5.37, 3.1, 13.26], [3.64, 2.1, 14.68], [5.37, 1.1, 16.1], [3.64, 4.1, 16.1], [1.9, 1.1, 16.1], [-0.0, 4.2, 16.16], [3.64, 2.1, 19.13], [-1.73, 5.2, 19.2], [-0.0, 2.2, 19.2], [1.73, 5.2, 19.2], [0.0, 4.2, 20.62], [1.73, 3.2, 22.03], [-0.0, 6.2, 22.03], [-1.73, 3.2, 22.03], [-0.0, 0.0, 22.1], [0.01, 4.21, 24.81], [5.48, 1.03, 25.55], [3.64, 4.23, 25.48], [1.78, 1.04, 25.5], [-3.62, 6.28, 26.92], [-1.72, 5.18, 30.12], [0.11, 2.01, 30.12], [1.94, 5.17, 30.12], [3.59, 2.14, 28.15], [1.9, 0.95, 40.72], [-1.74, 5.15, 39.44], [-3.55, 6.2, 38.06], [-1.69, 5.16, 34.7], [-3.53, 6.22, 33.32], [1.89, 0.95, 32.05], [3.72, 4.1, 40.72], [3.72, 2.0, 39.44], [1.9, 3.05, 38.06], [3.75, 2.02, 34.67], [1.93, 3.07, 33.32], [3.75, 4.17, 32.05], [5.54, 0.95, 40.72], [1.9, 5.15, 39.44], [0.08, 6.2, 38.06], [1.91, 5.16, 34.7], [0.11, 6.22, 33.32], [5.61, 0.95, 32.04], [0.08, 4.1, 40.72], [0.08, 2.0, 39.44], [-1.74, 3.05, 38.06], [0.11, 2.04, 34.7], [-1.71, 3.07, 33.32], [0.11, 4.12, 31.99]], "relaxed_positions_A": [[-0.0, 4.2, 7.28], [5.53, 1.0, 7.29], [3.63, 4.29, 7.29], [1.73, 1.01, 7.29], [7.27, 0.0, 8.69], [-1.91, 5.3, 10.12], [-0.0, 2.0, 10.12], [1.91, 5.3, 10.12], [3.64, 2.1, 10.22], [0.0, 0.0, 13.19], [1.9, 3.1, 13.26], [3.64, 0.1, 13.26], [5.37, 3.1, 13.26], [3.64, 2.1, 14.68], [5.37, 1.1, 16.1], [3.64, 4.1, 16.1], [1.9, 1.1, 16.1], [0.0, 4.2, 16.16], [3.64, 2.1, 19.13], [-1.73, 5.2, 19.2], [0.0, 2.2, 19.2], [1.73, 5.2, 19.2], [0.0, 4.2, 20.62], [1.73, 3.2, 22.03], [0.0, 6.2, 22.03], [-1.73, 3.2, 22.03], [0.0, 0.0, 22.1], [-0.0, 4.2, 24.83], [5.48, 1.03, 25.57], [3.63, 4.25, 25.48], [1.77, 1.04, 25.49], [-3.62, 6.28, 26.93], [-1.72, 5.17, 30.06], [0.11, 2.01, 30.07], [1.94, 5.17, 30.07], [3.58, 2.15, 28.19], [1.9, 0.98, 40.66], [-1.74, 5.18, 39.38], [-3.56, 6.23, 37.99], [-1.69, 5.16, 34.68], [-3.52, 6.22, 33.28], [1.91, 0.95, 32.01], [3.72, 4.13, 40.66], [3.72, 2.03, 39.38], [1.9, 3.08, 37.99], [3.75, 2.02, 34.65], [1.92, 3.07, 33.28], [3.75, 4.14, 32.02], [5.54, 0.98, 40.66], [1.9, 5.18, 39.38], [0.08, 6.23, 37.99], [1.92, 5.16, 34.68], [0.11, 6.21, 33.28], [5.59, 0.96, 32.01], [0.08, 4.13, 40.66], [0.08, 2.03, 39.38], [-1.74, 3.08, 37.99], [0.11, 2.03, 34.68], [-1.7, 3.07, 33.28], [0.12, 4.11, 31.98]], "largest_force_eV_per_A": 0.008}, "notes_on_the_results": {"warnings": ["The Fermi level has reached r²SCAN's own conduction band, whose carriers hold it back, so the barriers are less sure. The edges are read just behind the relaxed atoms.", "A negative barrier's size isn't reliable, since the edges were corrected after the charge had settled, and the k-mesh misses the band's extremum. It means that there is little or no barrier, and that the other is about the gap.", "The joined cell has rearranged, moving an atom of Cl in Cs₂SnCl₆ by 2.1 Å, and another search could end elsewhere.", "The crystals have begun to react or mix, and the values include that. These atoms have lost at least half of their shortest bonds to their own crystal, and are bonded to the other: 3 Cl of Cs₂SnCl₆ (from Sn to Y)."]}, "run_times": ["structure search with the learned potential PET-MAD and D3 (60 atoms): 92 s on 16 vCPUs (AMD EPYC).", "r²SCAN+rVV10 potentials and edges of a bulk crystal in our DFT code (9 atoms): 6 s on 16 vCPUs (AMD EPYC).", "HSE06 band edges of a bulk crystal in our DFT code (9 atoms): 10 s on 16 vCPUs (AMD EPYC).", "r²SCAN+rVV10 relaxation of a slab in our DFT code, 2 runs (36 to 60 atoms): 40 to 802 s each on 16 vCPUs (AMD EPYC, Intel Xeon).", "r²SCAN+rVV10 single point of a slab in our DFT code, 2 runs (36 to 60 atoms): 37 to 800 s each on 16 vCPUs (AMD EPYC, Intel Xeon).", "r²SCAN+rVV10 relaxation of a slab in our DFT code (24 atoms): 111 s on 16 vCPUs (AMD EPYC).", "r²SCAN+rVV10 single point of a slab in our DFT code (24 atoms): 33 s on 16 vCPUs (AMD EPYC)."]}